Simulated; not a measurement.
{"property": "segregation of a dopant, solute or vacancy to a planar fault", "host": "TiN", "host_structure": "rock-salt", "fault": "coherent twin boundary through the cations on (1 1 1)", "guest": "Cl on a site of N", "series": ["Guests on sites of N at the coherent twin boundary through the cations on (1 1 1) in rock-salt TiN"], "definition": "A segregation energy is that of the cell with the guest at a site, less that with it at the reference, 8.6 Å from the fault's middle. A negative one means that the fault binds the guest. The crystal is mirrored across the boundary.", "method": "r²SCAN, with plane waves and PAW, in a fixed periodic cell of 252 sites, in which the faults lie 17 Å apart and the guest 9.0 Å from its images. The learned potential PET-MAD, which knows no charge, relaxed 12 starts, with the guest or its neighbours pushed off each site. r²SCAN relaxed every atom, from each ideal site, keeping each start's symmetry. The plane waves faded out smoothly about a cutoff of 510 eV, with Gaussian smearing of 0.2 eV, and energies are taken to zero width. It was relaxed on 3×3×1 k-points, and its energy is on 8×8×2. The DFT code's search for lower electronic states ran on each final structure, on the coarser mesh, and included magnetic ones. PBEsol and RPBE repeated the main sites as single points on r²SCAN's structures, at 480 and 480 eV. The structures were scaled by 0.993 for PBEsol and 1.010 for RPBE, which brings the pure host to that functional's own volume. There is no spin–orbit coupling, and no vibration or temperature. Neighbours are listed out to 2.58 Å, or to 1.22 times the nearest one's distance if that is more.", "known_errors": "These segregation energies haven't been checked against measurements. Wider or longer cells, or denser k-meshes, moved the energies of ten substitutional solutes in nonmagnetic elemental metals by 0.005 eV (5%) on average, and at most by 0.02. Larger cells weren't tried in compounds. A search with three times the starts and no symmetry changed one of 13 cases drawn at random, none of them an interstitial, by over 0.01 eV. That was Ni in TiN, by 0.06, which can leave its site in several directions. A metal's expansion is an estimate, corrected by the finer mesh's stress and a guessed stiffness, and can differ by 0.05 Å from its relaxed structure's.", "doubts": ["Some of these results are doubtful; see the notes after them."], "segregation_energy_on_the_site_nearest_the_fault's_middle_eV": {"r2SCAN": -0.175, "PBEsol": -0.128, "RPBE": -0.102}, "agreement": "The methods agree on the sign. They span 0.073, or 54% of their mean size.", "sites": [{"height_ang": -1.29, "segregation_energy_eV": {"r2SCAN": -0.175, "PBEsol": -0.128, "RPBE": -0.102}, "r2SCAN": {"without_the_guest": {"neighbours_ang": "3 Ti at 2.096, 3 Ti at 2.159", "bader_charge_e": -1.8}, "neighbours_ang": "3 Ti at 2.360, 3 Ti at 2.371, 1 N at 2.623", "move_off_the_site_ang": 0.01, "bader_charge_e": -0.9, "segregation_on_the_coarser_mesh_eV": -0.248}}, {"height_ang": -3.7, "segregation_energy_eV": {"r2SCAN": -0.035, "PBEsol": -0.014, "RPBE": -0.037}, "r2SCAN": {"without_the_guest": {"neighbours_ang": "3 Ti at 2.116, 3 Ti at 2.126", "bader_charge_e": -1.82}, "neighbours_ang": "3 Ti at 2.380, 3 Ti at 2.391", "move_off_the_site_ang": 0.01, "bader_charge_e": -0.86, "segregation_on_the_coarser_mesh_eV": -0.09}}, {"height_ang": -6.16, "segregation_energy_eV": {"r2SCAN": 0.132}, "r2SCAN": {"without_the_guest": {"neighbours_ang": "6 Ti at 2.112", "bader_charge_e": -1.84}, "neighbours_ang": "3 Ti at 2.376, 3 Ti at 2.382", "move_off_the_site_ang": 0.01, "bader_charge_e": -0.87, "segregation_on_the_coarser_mesh_eV": 0.042}}, {"height_ang": -8.6, "role": "the reference", "stands_at_eV": 0.0, "r2SCAN": {"without_the_guest": {"neighbours_ang": "6 Ti at 2.120", "bader_charge_e": -1.83}, "neighbours_ang": "6 Ti at 2.380", "move_off_the_site_ang": 0.0, "bader_charge_e": -0.87}}], "change_in_the_fault's_energy_for_each_percent_of_those_sites_mJ_per_m2": {"about": "It's an estimate for dilute guests spread at random, with no segregation. One part sums the energies on the 4 atomic planes of N nearest the fault, and is uncertain by about 10.9, from the reference alone. The other is from the fault's own stress, as each per cent changes the lattice by +0.208%, taken as alike along all axes.", "r2SCAN": 4.8, "its_parts": {"from_the_sites": -8.7, "from_the_lattice": 13.5}}, "relaxation_volume_at_the_reference_from_the_cell's_pressure_r2SCAN_ang3": 11.9, "clean_fault_r2SCAN": {"energy_mJ_per_m2": 437, "expansion_along_the_normal_ang": 0.09, "volume_for_each_site_ang3": 9.53}, "perfect_crystal_r2SCAN": {"space_group": "Fm-3m (225)", "unstrained_cell_to_which_the_indices_refer": {"a_ang": 4.232, "b_ang": 4.232, "c_ang": 4.232, "alpha": 90.0, "beta": 90.0, "gamma": 90.0}, "bulk_modulus_at_fixed_shape_and_sites_GPa": 296}, "structures_r2SCAN": {"about": "The atoms are those nearest the guest, in Å from it, with z along the fault's normal.", "cell_ang": [[8.978, 0.0, 0.0], [-4.489, 7.775, 0.0], [0.0, 0.0, 34.388]], "at_a_height_of_-1.29_ang": ["Cl 0.000 0.000 0.000", "Ti 1.625 0.938 1.432", "Ti 0.000 -1.876 1.432", "Ti -1.625 0.938 1.432", "Ti 1.681 -0.971 -1.361", "Ti 0.000 1.941 -1.361", "Ti -1.681 -0.971 -1.361", "N 0.000 0.000 2.623", "N 1.488 2.589 0.002", "N -1.498 -2.583 0.002", "N 2.986 -0.006 0.002", "N 1.498 -2.583 0.002", "N -2.986 -0.006 0.002", "N -1.488 2.589 0.002", "N 1.500 0.866 -2.434", "N 0.000 -1.732 -2.434", "N -1.500 0.866 -2.434", "Ti 2.983 1.722 -1.201", "Ti 0.000 -3.445 -1.201", "Ti -2.983 1.722 -1.201", "Ti 0.000 0.000 -3.660", "Ti 2.993 -1.728 1.299", "Ti 0.000 3.456 1.299", "Ti -2.993 -1.728 1.299"], "at_the_reference": ["Cl 0.000 0.000 0.000", "Ti 1.675 0.967 1.386", "Ti 0.000 -1.935 1.386", "Ti 1.675 -0.967 -1.386", "Ti -1.675 0.967 1.386", "Ti 0.000 1.935 -1.386", "Ti -1.675 -0.967 -1.386", "N 1.491 2.582 0.000", "N -1.491 -2.582 0.000", "N 2.982 0.000 0.000", "N 1.491 -2.582 0.000", "N -2.982 0.000 0.000", "N -1.491 2.582 0.000", "N 1.495 0.863 -2.454", "N 1.495 -0.863 2.454", "N 0.000 -1.726 -2.454", "N 0.000 1.726 2.454", "N -1.495 0.863 -2.454", "N -1.495 -0.863 2.454", "Ti 2.985 1.724 -1.230", "Ti 0.000 -3.447 -1.230", "Ti -2.985 1.724 -1.230", "Ti 2.985 -1.724 1.230", "Ti 0.000 3.447 1.230", "Ti -2.985 -1.724 1.230", "Ti 0.000 0.000 3.664", "Ti 0.000 0.000 -3.664"]}, "notes_on_the_results": {"doubts": ["The two farthest sites differ by 0.132 eV, or 75% of the largest energy near the fault, so the reference is that uncertain."]}, "run_times": ["r²SCAN relaxation of the perfect crystal, in the DFT code (2 atoms): 21 s on 8 vCPUs (AMD EPYC).", "a search of a boundary's structures on the learned potential PET-MAD (28 atoms): 35 s on 16 vCPUs (Intel Xeon).", "r²SCAN relaxation of a fault, with single points of it and of the perfect crystal, in the DFT code (28 atoms): 541 s on 16 vCPUs (AMD EPYC).", "a search of a guest's sites and forms on the learned potential PET-MAD (252 atoms): 129 s on 16 vCPUs (AMD EPYC).", "r²SCAN runs of the wide cell without a guest, in the DFT code, 2 runs (252 atoms): 118 to 843 s each on 16 vCPUs (AMD EPYC).", "r²SCAN relaxation and single point of a guest at one site, in the DFT code, 4 runs (252 atoms): 1,880 to 5,125 s each on 32 vCPUs (Intel Xeon).", "PBEsol search for the perfect crystal's volume, in the DFT code (2 atoms): 8 s on 8 vCPUs (AMD EPYC).", "PBEsol single points on r²SCAN's structures, in the DFT code, 3 runs (252 atoms): 945 to 1,524 s each on 16 vCPUs (AMD EPYC, AMD EPYC 9755, Intel Xeon 6975P-C).", "RPBE search for the perfect crystal's volume, in the DFT code (2 atoms): 6 s on 8 vCPUs (AMD EPYC).", "RPBE single points on r²SCAN's structures, in the DFT code, 3 runs (252 atoms): 1,929 to 2,672 s each on 16 vCPUs (AMD EPYC, Intel Xeon)."]}